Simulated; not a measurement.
{"material": "F-43m InSb(110) on F-43m TiCoSb(110)", "family": "junctions of semiconductors and insulators", "design": {"substrate": "TiCoSb", "film": "InSb", "fit": 1}, "method": "One abrupt interface between two stoichiometric slabs in vacuum, at 0 K, with the film strained to the substrate. Indices are on the axes of each space group's standard setting. Each crystal was relaxed beforehand in r²SCAN+rVV10 in VASP. The learned potential PET-MAD ranked its faces and endings, and with D3 chose the arrangement, and but for magnetic metals and some other magnets set the film's thinning and inner displacements and each slab's far face, which DFT holds as they are. r²SCAN+rVV10 in our DFT code (PAW, 480 eV, dipole correction) relaxed up to 6 Å on each side of the interface, and the same atoms of each slab alone, for up to three pairs of endings. The values are those of the pair with the highest work of separation less the cost of its two cuts, which is the potential's less what the bare slabs gain in DFT. Band edges are those of the unstrained bulk crystals in HSE06, plus any spin–orbit shift from r²SCAN in VASP, lined up by the atoms' potentials in each slab's middle, and followed to the interface along any field there.", "check_against_measurements": {"summary": "The valence offsets were compared with published measurements on 103 pairs, whatever face was measured, and the conduction offsets on 40, many of them derived from measured gaps. They were 0.91 and 0.93 eV off (root mean square). Half of the valence offsets were within 0.38 eV, but 19 missed by over 1 eV, and the worst by 3.9 eV. Sorted afterwards, those with a face that is said to be made neutral by a partly filled plane, or with a warning of a field, did no better than predicting no change, and those with a gap of over 6 eV were about 1.2 eV off. The work and the dipole are unchecked. About a fifth of the library was added after this comparison: most of its magnets, ordered alloys and semimetals, every crystal of over 24 atoms, and those with Pr, Nd or a noble gas.", "properties": {"valence offset": {"bar": "missed, with a mean error in a change of 0.92 eV, against a bar of 0.35 and 1.76 for predicting no change", "least_change_taken_as_resolved": "0.95 eV"}, "conduction offset": {"bar": "missed, with a mean error in a change of 0.70 eV, against a bar of 0.35 and 1.42 for predicting no change", "least_change_taken_as_resolved": "0.95 eV"}}}, "known_limit": "Our DFT code often warns that a k-mesh, which is shifted off Γ, lacks the crystal's symmetry. For 107 bulk crystals with that warning, the HSE06 gaps were within 0.1 eV of VASP's. Its effect on the slabs is untested.", "warnings": ["Nothing tests how far the two crystals would react in time, or whether this interface could be grown. Other faces, endings or oxygen contents can give very different values."], "caution": "Some of these results are doubtful; see the notes after them.", "substrate": {"formula": "TiCoSb", "space_group": "F-43m", "lattice_lengths_A": [5.84, 5.84, 5.84], "face": "(110)", "cells_in_the_ending": 1, "outer_planes_before_relaxing": "TiCoSb, TiCoSb at 2.1 Å", "on_the_relaxed_bare_face": "each element's outermost atom lies at a depth of 0.0 Å for Sb, 0.4 Å for Ti and 0.4 Å for Co", "hse06_gap_eV": 1.4, "r2scan_rvv10_gap_without_spin_orbit_coupling_eV": 1.21, "spin_orbit_coupling_included": true, "bare_ionisation_energy_eV": 4.84, "bare_electron_affinity_eV": 3.44}, "film": {"formula": "InSb", "space_group": "F-43m", "lattice_lengths_A": [6.528, 6.528, 6.528], "face": "(110)", "cells_in_the_ending": 1, "outer_planes_before_relaxing": "InSb, InSb at 2.3 Å", "on_the_relaxed_bare_face": "each element's outermost atom lies at a depth of 0.0 Å for Sb and 0.8 Å for In", "note": "The lattice lengths are the unstrained crystal's, and the bare levels the strained film's.", "hse06_gap_eV": 0.09, "r2scan_rvv10_gap_without_spin_orbit_coupling_eV": 0.09, "spin_orbit_coupling_included": true, "bare_ionisation_energy_eV": 4.69, "bare_electron_affinity_eV": 4.6}, "fit": "3 cells of InSb(110) on 4 of TiCoSb(110), with [1-1-2] along [1-10], in 96.4 Å² and 192 atoms; the film is strained by +3.3% and +3.3% in the plane and −2.2% along its normal", "values": {"valence_offset_eV": 0.18, "conduction_offset_eV": -1.13, "work_of_separation_J_per_m2": 1.44, "shortest_distance_across_A": 2.42, "interface_dipole_eV": 0.03, "alignment": "straddling (type I), with the lower conduction edge in InSb and the higher valence edge in InSb"}, "standard_errors": {"valence_offset_eV": 0.2, "conduction_offset_eV": 0.2, "interface_dipole_eV": 0.2}, "definitions": {"valence_offset_eV": "The film's valence edge less the substrate's.", "conduction_offset_eV": "The film's conduction edge less the substrate's.", "work_of_separation_J_per_m2": "The energy to part the interface into two relaxed slabs, with the film still strained.", "shortest_distance_across_A": "The shortest distance between an atom of the substrate and one of the film.", "interface_dipole_eV": "How far joining raises the film's levels against the substrate's, from where a common vacuum level puts them.", "standard_errors": "Rough allowances for tied endings, a field in a slab, charge in r²SCAN's bands or a semimetal's gap on the k-mesh. They aren't statistical, and leave out the method's own error."}, "search": ["the learned potential PET-MAD, with D3's dispersion, relaxed 32 placings, and has a work of separation of 1.50 J/m² for this one", "TiCoSb ends, before relaxing and in one cell of its face, in TiCoSb, TiCoSb at 2.1 Å", "InSb ends, before relaxing and in one cell of its face, in InSb, InSb at 2.3 Å"], "other_endings": [], "bonding": "shortest distance across 2.42 Å (Sb–Co, the film's atom first); contacts within 1.17 times their covalent radii and 0.7 Å of both atoms' shortest: Sb–Co 2.1 per nm² at 2.42–2.67 Å, In–Co 2.1 per nm² at 2.49–2.52 Å, In–Sb 3.1 per nm² at 2.85–3.17 Å, In–Ti 2.1 per nm² at 2.86–3.08 Å, Sb–Ti 4.1 per nm² at 2.91–3.08 Å, Sb–Sb 1.0 per nm² at 2.99 Å", "structure": {"cell_A": [[8.258, 0.0, 0.0], [0.0, 11.679, 0.0], [0.0, 0.0, 57.6]], "symbols": "Ti Co Sb Ti Co Sb Ti Co Sb Ti Co Sb Ti Co Sb Ti Co Sb Ti Co Sb Ti Co Sb Ti Co Sb Ti Co Sb Ti Co Sb Ti Co Sb Ti Co Sb Ti Co Sb Ti Co Sb Ti Co Sb Ti Co Sb Ti Co Sb Ti Co Sb Ti Co Sb Ti Co Sb Ti Co Sb Ti Co Sb Ti Co Sb Ti Co Sb Ti Co Sb Ti Co Sb Ti Co Sb Ti Co Sb Ti Co Sb Ti Co Sb Ti Co Sb Ti Co Sb Ti Co Sb Ti Co Sb Ti Co Sb Ti Co Sb Ti Co Sb Ti Co Sb Ti Co Sb Ti Co Sb Ti Co Sb Ti Co Sb Ti Co Sb In Sb In Sb In Sb In Sb In Sb In Sb In Sb In Sb In Sb In Sb In Sb In Sb In Sb In Sb In Sb In Sb In Sb In Sb In Sb In Sb In Sb In Sb In Sb In Sb In Sb In Sb In Sb In Sb In Sb In Sb", "substrate_atoms": 132, "positions_from_the_learned_potential_A": [[8.26, 11.59, 7.27], [2.06, 4.3, 7.31], [8.25, 2.81, 6.96], [2.07, 2.92, 9.12], [8.26, 1.41, 9.19], [2.06, 11.68, 9.23], [0.0, 11.67, 11.26], [2.06, 4.37, 11.28], [8.26, 2.91, 11.22], [2.06, 2.92, 13.3], [0.0, 1.46, 13.3], [2.06, 0.0, 13.3], [0.0, 0.0, 15.37], [2.06, 4.38, 15.37], [0.0, 2.92, 15.37], [2.06, 2.92, 17.43], [0.0, 1.46, 17.43], [2.06, 0.0, 17.43], [0.0, 0.0, 19.49], [2.06, 4.38, 19.49], [0.0, 2.92, 19.49], [2.06, 2.92, 21.56], [0.0, 1.46, 21.56], [2.06, 0.0, 21.56], [8.25, 0.01, 23.62], [2.07, 4.36, 23.59], [8.26, 2.91, 23.63], [2.07, 2.92, 25.69], [8.25, 1.44, 25.72], [2.06, 0.0, 25.67], [8.22, 11.52, 27.71], [2.08, 4.48, 27.66], [0.03, 2.93, 27.78], [8.26, 5.75, 7.27], [2.06, 10.14, 7.31], [8.25, 8.65, 6.96], [2.07, 8.76, 9.12], [8.26, 7.25, 9.19], [2.06, 5.84, 9.23], [0.0, 5.83, 11.26], [2.06, 10.21, 11.28], [8.26, 8.75, 11.22], [2.06, 8.76, 13.3], [0.0, 7.3, 13.3], [2.06, 5.84, 13.3], [0.0, 5.84, 15.37], [2.06, 10.22, 15.37], [0.0, 8.76, 15.37], [2.06, 8.76, 17.43], [0.0, 7.3, 17.43], [2.06, 5.84, 17.43], [0.0, 5.84, 19.49], [2.06, 10.22, 19.49], [0.0, 8.76, 19.49], [2.06, 8.76, 21.56], [0.0, 7.3, 21.56], [2.06, 5.84, 21.56], [0.01, 5.83, 23.59], [2.06, 10.23, 23.6], [8.25, 8.77, 23.6], [2.06, 8.74, 25.61], [8.25, 7.27, 25.6], [2.07, 5.85, 25.62], [8.25, 5.83, 27.65], [2.05, 10.16, 27.61], [0.03, 8.63, 27.74], [4.13, 11.59, 7.27], [6.19, 4.3, 7.31], [4.13, 2.81, 6.96], [6.2, 2.92, 9.12], [4.13, 1.41, 9.19], [6.19, 11.68, 9.23], [4.13, 11.67, 11.26], [6.19, 4.37, 11.28], [4.13, 2.91, 11.22], [6.19, 2.92, 13.3], [4.13, 1.46, 13.3], [6.19, 0.0, 13.3], [4.13, 0.0, 15.37], [6.19, 4.38, 15.37], [4.13, 2.92, 15.37], [6.19, 2.92, 17.43], [4.13, 1.46, 17.43], [6.19, 0.0, 17.43], [4.13, 0.0, 19.49], [6.19, 4.38, 19.49], [4.13, 2.92, 19.49], [6.19, 2.92, 21.56], [4.13, 1.46, 21.56], [6.19, 0.0, 21.56], [4.13, 0.0, 23.62], [6.19, 4.36, 23.59], [4.13, 2.9, 23.64], [6.21, 2.91, 25.72], [4.12, 1.45, 25.73], [6.17, 11.68, 25.69], [4.1, 11.55, 27.77], [6.22, 4.45, 27.65], [4.14, 2.99, 27.73], [4.13, 5.75, 7.27], [6.19, 10.14, 7.31], [4.13, 8.65, 6.96], [6.2, 8.76, 9.12], [4.13, 7.25, 9.19], [6.19, 5.84, 9.23], [4.13, 5.83, 11.26], [6.19, 10.21, 11.28], [4.13, 8.75, 11.22], [6.19, 8.76, 13.3], [4.13, 7.3, 13.3], [6.19, 5.84, 13.3], [4.13, 5.84, 15.37], [6.19, 10.22, 15.37], [4.13, 8.76, 15.37], [6.19, 8.76, 17.43], [4.13, 7.3, 17.43], [6.19, 5.84, 17.43], [4.13, 5.84, 19.49], [6.19, 10.22, 19.49], [4.13, 8.76, 19.49], [6.19, 8.76, 21.56], [4.13, 7.3, 21.56], [6.19, 5.84, 21.56], [4.13, 5.83, 23.59], [6.19, 10.23, 23.61], [4.13, 8.77, 23.6], [6.19, 8.75, 25.66], [4.14, 7.27, 25.6], [6.2, 5.84, 25.6], [4.19, 5.84, 27.64], [6.18, 10.16, 27.66], [4.05, 8.65, 27.73], [7.99, 4.81, 49.85], [7.7, 2.09, 50.64], [3.46, 5.11, 48.23], [6.16, 6.12, 48.17], [7.62, 5.09, 45.93], [7.58, 2.2, 45.93], [3.49, 5.09, 43.67], [6.2, 6.1, 43.67], [7.62, 5.09, 41.41], [7.58, 2.2, 41.41], [3.49, 5.09, 39.16], [6.2, 6.1, 39.16], [7.62, 5.09, 36.9], [7.58, 2.2, 36.9], [3.49, 5.09, 34.64], [6.2, 6.1, 34.64], [7.34, 5.21, 32.23], [7.49, 2.34, 32.52], [2.31, 5.48, 29.89], [6.19, 6.01, 29.76], [2.48, 8.7, 49.85], [2.2, 5.99, 50.64], [6.21, 9.01, 48.23], [0.65, 10.02, 48.17], [2.11, 8.99, 45.93], [2.07, 6.1, 45.93], [6.24, 8.99, 43.67], [0.69, 9.99, 43.67], [2.11, 8.99, 41.41], [2.07, 6.1, 41.41], [6.24, 8.99, 39.16], [0.69, 9.99, 39.16], [2.11, 8.99, 36.9], [2.07, 6.1, 36.9], [6.24, 8.99, 34.64], [0.69, 9.99, 34.64], [2.15, 9.07, 32.38], [1.83, 6.2, 32.51], [6.08, 8.98, 29.91], [1.79, 10.71, 29.96], [5.24, 0.92, 49.85], [4.95, 9.88, 50.64], [0.71, 1.22, 48.23], [3.4, 2.23, 48.17], [4.87, 1.2, 45.93], [4.82, 9.99, 45.93], [0.74, 1.2, 43.67], [3.45, 2.2, 43.67], [4.87, 1.2, 41.41], [4.82, 9.99, 41.41], [0.74, 1.2, 39.16], [3.45, 2.2, 39.16], [4.87, 1.2, 36.9], [4.82, 9.99, 36.9], [0.74, 1.2, 34.64], [3.45, 2.2, 34.64], [4.96, 1.04, 32.54], [4.91, 9.86, 32.38], [0.52, 1.57, 30.22], [3.49, 1.44, 30.14]], "relaxed_positions_A": [[8.26, 11.59, 7.27], [2.06, 4.3, 7.31], [8.25, 2.81, 6.96], [2.07, 2.92, 9.12], [8.26, 1.41, 9.19], [2.06, 11.68, 9.23], [0.0, 11.67, 11.26], [2.06, 4.37, 11.28], [8.26, 2.91, 11.22], [2.06, 2.92, 13.3], [0.0, 1.46, 13.3], [2.06, 0.0, 13.3], [0.0, 0.0, 15.37], [2.06, 4.38, 15.37], [0.0, 2.92, 15.37], [2.06, 2.92, 17.43], [0.0, 1.46, 17.43], [2.06, 0.0, 17.43], [0.0, 0.0, 19.49], [2.06, 4.38, 19.49], [0.0, 2.92, 19.49], [2.06, 2.92, 21.56], [0.0, 1.46, 21.56], [2.06, 0.0, 21.56], [8.25, -0.0, 23.64], [2.07, 4.36, 23.61], [8.26, 2.9, 23.64], [2.06, 2.94, 25.74], [8.25, 1.45, 25.76], [2.06, 0.02, 25.7], [8.22, 11.52, 27.74], [2.09, 4.52, 27.69], [0.03, 2.97, 27.81], [8.26, 5.75, 7.27], [2.06, 10.14, 7.31], [8.25, 8.65, 6.96], [2.07, 8.76, 9.12], [8.26, 7.25, 9.19], [2.06, 5.84, 9.23], [0.0, 5.83, 11.26], [2.06, 10.21, 11.28], [8.26, 8.75, 11.22], [2.06, 8.76, 13.3], [0.0, 7.3, 13.3], [2.06, 5.84, 13.3], [0.0, 5.84, 15.37], [2.06, 10.22, 15.37], [0.0, 8.76, 15.37], [2.06, 8.76, 17.43], [0.0, 7.3, 17.43], [2.06, 5.84, 17.43], [0.0, 5.84, 19.49], [2.06, 10.22, 19.49], [0.0, 8.76, 19.49], [2.06, 8.76, 21.56], [0.0, 7.3, 21.56], [2.06, 5.84, 21.56], [0.01, 5.82, 23.59], [2.06, 10.24, 23.62], [8.25, 8.77, 23.61], [2.06, 8.77, 25.63], [8.26, 7.26, 25.62], [2.07, 5.87, 25.62], [8.26, 5.84, 27.66], [2.05, 10.19, 27.64], [0.06, 8.62, 27.76], [4.13, 11.59, 7.27], [6.19, 4.3, 7.31], [4.13, 2.81, 6.96], [6.2, 2.92, 9.12], [4.13, 1.41, 9.19], [6.19, 11.68, 9.23], [4.13, 11.67, 11.26], [6.19, 4.37, 11.28], [4.13, 2.91, 11.22], [6.19, 2.92, 13.3], [4.13, 1.46, 13.3], [6.19, 0.0, 13.3], [4.13, 0.0, 15.37], [6.19, 4.38, 15.37], [4.13, 2.92, 15.37], [6.19, 2.92, 17.43], [4.13, 1.46, 17.43], [6.19, 0.0, 17.43], [4.13, 0.0, 19.49], [6.19, 4.38, 19.49], [4.13, 2.92, 19.49], [6.19, 2.92, 21.56], [4.13, 1.46, 21.56], [6.19, 0.0, 21.56], [4.13, -0.0, 23.64], [6.2, 4.35, 23.61], [4.13, 2.9, 23.65], [6.22, 2.92, 25.75], [4.12, 1.46, 25.78], [6.17, 11.69, 25.72], [4.1, 11.53, 27.81], [6.22, 4.45, 27.68], [4.14, 3.01, 27.75], [4.13, 5.75, 7.27], [6.19, 10.14, 7.31], [4.13, 8.65, 6.96], [6.2, 8.76, 9.12], [4.13, 7.25, 9.19], [6.19, 5.84, 9.23], [4.13, 5.83, 11.26], [6.19, 10.21, 11.28], [4.13, 8.75, 11.22], [6.19, 8.76, 13.3], [4.13, 7.3, 13.3], [6.19, 5.84, 13.3], [4.13, 5.84, 15.37], [6.19, 10.22, 15.37], [4.13, 8.76, 15.37], [6.19, 8.76, 17.43], [4.13, 7.3, 17.43], [6.19, 5.84, 17.43], [4.13, 5.84, 19.49], [6.19, 10.22, 19.49], [4.13, 8.76, 19.49], [6.19, 8.76, 21.56], [4.13, 7.3, 21.56], [6.19, 5.84, 21.56], [4.13, 5.82, 23.59], [6.19, 10.24, 23.63], [4.14, 8.77, 23.61], [6.2, 8.75, 25.69], [4.15, 7.27, 25.62], [6.21, 5.84, 25.61], [4.17, 5.85, 27.64], [6.2, 10.18, 27.71], [4.05, 8.64, 27.75], [7.95, 4.84, 49.9], [7.66, 2.13, 50.7], [3.42, 5.15, 48.28], [6.11, 6.16, 48.22], [7.58, 5.13, 45.98], [7.53, 2.24, 45.98], [3.45, 5.13, 43.73], [6.16, 6.13, 43.73], [7.58, 5.13, 41.47], [7.53, 2.24, 41.47], [3.45, 5.13, 39.21], [6.16, 6.13, 39.21], [7.58, 5.13, 36.96], [7.53, 2.24, 36.96], [3.45, 5.13, 34.7], [6.16, 6.13, 34.7], [7.33, 5.25, 32.27], [7.47, 2.37, 32.57], [2.43, 5.64, 29.9], [6.08, 6.03, 29.83], [2.44, 8.74, 49.9], [2.15, 6.02, 50.7], [6.17, 9.04, 48.28], [0.61, 10.05, 48.22], [2.07, 9.02, 45.98], [2.03, 6.13, 45.98], [6.2, 9.02, 43.73], [0.65, 10.03, 43.73], [2.07, 9.02, 41.47], [2.03, 6.13, 41.47], [6.2, 9.02, 39.21], [0.65, 10.03, 39.21], [2.07, 9.02, 36.96], [2.03, 6.13, 36.96], [6.2, 9.02, 34.7], [0.65, 10.03, 34.7], [2.14, 9.1, 32.46], [1.82, 6.23, 32.54], [6.09, 9.06, 29.97], [1.79, 10.71, 29.99], [5.19, 0.95, 49.9], [4.91, 9.92, 50.7], [0.66, 1.26, 48.28], [3.36, 2.27, 48.22], [4.82, 1.24, 45.98], [4.78, 10.03, 45.98], [0.69, 1.24, 43.73], [3.4, 2.24, 43.73], [4.82, 1.24, 41.47], [4.78, 10.03, 41.47], [0.69, 1.24, 39.21], [3.4, 2.24, 39.21], [4.82, 1.24, 36.96], [4.78, 10.03, 36.96], [0.69, 1.24, 34.7], [3.4, 2.24, 34.7], [4.93, 1.07, 32.6], [4.87, 9.91, 32.46], [0.47, 1.56, 30.25], [3.43, 1.48, 30.22]], "largest_force_eV_per_A": 0.033}, "notes_on_the_results": {"warnings": ["Alone, the slab of TiCoSb has states deep in its gap, as a face that isn't fully reconstructed does. Its bare levels, the dipole and the work may therefore be far from a real surface's, and so may the line-up where the crystals hardly bond.", "r²SCAN inverts InSb's bands, at least with spin–orbit coupling, so its shifts are those of its p and s levels at Γ, which were told apart once beforehand. Its edges are less sure for that.", "In r²SCAN's narrower gaps the two crystals' bands overlap, so charge that passes between them may make the offsets too small.", "The joined cell has rearranged, moving an atom of Sb in InSb by 1.3 Å, and another search could end elsewhere."]}, "run_times": ["structure search with the learned potential PET-MAD and D3 (192 atoms): 377 s on 16 vCPUs (Intel Xeon).", "r²SCAN+rVV10 potentials and edges of a bulk crystal in our DFT code, 2 runs (2 to 3 atoms): 5 to 10 s each on 16 vCPUs (AMD EPYC, Intel Xeon).", "HSE06 band edges of a bulk crystal in our DFT code, 2 runs (2 to 3 atoms): 6 to 9 s each on 16 vCPUs (AMD EPYC).", "r²SCAN+rVV10 relaxation of a slab in our DFT code, 3 runs (60 to 192 atoms): 109 to 1,276 s each on 16 vCPUs (AMD EPYC).", "r²SCAN+rVV10 single point of a slab in our DFT code, 3 runs (60 to 192 atoms): 59 to 880 s each on 16 vCPUs (AMD EPYC, Intel Xeon)."]}